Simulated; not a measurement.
{"series": "Adsorption of the compounds MCl3 on Si(100)-(2×1), with one Cl on each dimer atom, beyond DFT", "what_changes": "the central atom M", "about": "These values are gathered from the members' own records, and the series may have further members that aren't given here. A pair of members is compared in the methods that have both. The methods disagree on it if two put it in opposite orders, each by more than any stated margin, and it's otherwise too close to tell if one is within that margin. Signs are counted likewise. A percentage is null where the mean size is within the margin. Agreement between methods doesn't show that they're right.", "quantities": [{"quantity": "adsorption energy, in eV", "methods_and_checks": ["Plane-wave PAW DFT, with one adsorbate in a periodic slab's cell. A learned potential proposed the poses, r²SCAN+rVV10 relaxed the best, and the other functionals took its lowest structure, which they relaxed again on metals and left as it was elsewhere, so another form may be lower in them. Each value is for the lowest structure found in which the adsorbate stays whole, counted from the clean slab and the free adsorbate, and is negative for binding. A member that reacted in every start, or in effect in its lowest structure, is missing. Reactions weren't searched for and no barrier was calculated, so a member with no remark on a lower product may be only metastable too. Members can also differ in their cell, as each one's coverage shows, and unlike surfaces in their slab's thickness and in how fully they're ended. The methods beyond DFT are single points on r²SCAN+rVV10's structures. The RPA takes the whole slab and PBEsol's orbitals, and rSE adds renormalised single excitations. A CCSD(T)-corrected value is RPA+rSE's on the slab, or failing that r²SCAN+rVV10's, plus CCSD(T)'s difference from it on a capped cluster."], "members": [{"member": "BCl3", "note": "0.8 per nm²; no bond to the surface; in r²SCAN+rVV10 its class is unchecked against measurements; in CCSD(T) its class is unchecked against measurements", "CCSD(T)-corrected": -0.25, "RPA+rSE": -0.24, "RPA": -0.2, "r²SCAN+rVV10": -0.25, "rev-vdW-DF2": -0.23, "RPBE-D3": -0.22, "HSE06-D3": -0.3, "ωB97M-V": -0.29}, {"member": "AlCl3", "note": "0.8 per nm²; Al bonded to the surface's Cl at 2.56 Å; counted from the monomer, though its vapour can be largely dimers; in r²SCAN+rVV10 its class is unchecked against measurements; in CCSD(T) its class is unchecked against measurements", "CCSD(T)-corrected": -0.46, "RPA+rSE": -0.48, "RPA": -0.35, "r²SCAN+rVV10": -0.48, "rev-vdW-DF2": -0.41, "RPBE-D3": -0.33, "HSE06-D3": -0.57, "ωB97M-V": -0.5}], "agreement": {"margin": 0.05, "all methods": {"on_each_member's_sign": {"agree": 2, "disagree": 0}, "on_each_pair's_order": {"agree": 1, "disagree": 0}}, "RPA+rSE against CCSD(T)-corrected": {"on_each_member's_sign": {"agree": 2, "disagree": 0}, "on_each_pair's_order": {"agree": 1, "disagree": 0}, "mean_difference": -0.005, "mean_absolute_difference_as_percent_of_the_mean_size": 4.2, "mean_absolute_difference_in_changes_between_members_as_percent_of_their_mean_size": 14.3}, "RPA against CCSD(T)-corrected": {"on_each_member's_sign": {"agree": 2, "disagree": 0}, "on_each_pair's_order": {"agree": 1, "disagree": 0}, "mean_difference": 0.08, "mean_absolute_difference_as_percent_of_the_mean_size": 22.5, "mean_absolute_difference_in_changes_between_members_as_percent_of_their_mean_size": 28.6}, "r²SCAN+rVV10 against CCSD(T)-corrected": {"on_each_member's_sign": {"agree": 2, "disagree": 0}, "on_each_pair's_order": {"agree": 1, "disagree": 0}, "mean_difference": -0.01, "mean_absolute_difference_as_percent_of_the_mean_size": 2.8, "mean_absolute_difference_in_changes_between_members_as_percent_of_their_mean_size": 9.5}, "rev-vdW-DF2 against CCSD(T)-corrected": {"on_each_member's_sign": {"agree": 2, "disagree": 0}, "on_each_pair's_order": {"agree": 1, "disagree": 0}, "mean_difference": 0.035, "mean_absolute_difference_as_percent_of_the_mean_size": 9.9, "mean_absolute_difference_in_changes_between_members_as_percent_of_their_mean_size": 14.3}, "RPBE-D3 against CCSD(T)-corrected": {"on_each_member's_sign": {"agree": 2, "disagree": 0}, "on_each_pair's_order": {"agree": 1, "disagree": 0}, "mean_difference": 0.08, "mean_absolute_difference_as_percent_of_the_mean_size": 22.5, "mean_absolute_difference_in_changes_between_members_as_percent_of_their_mean_size": 47.6}, "HSE06-D3 against CCSD(T)-corrected": {"on_each_member's_sign": {"agree": 2, "disagree": 0}, "on_each_pair's_order": {"agree": 1, "disagree": 0}, "mean_difference": -0.08, "mean_absolute_difference_as_percent_of_the_mean_size": 22.5, "mean_absolute_difference_in_changes_between_members_as_percent_of_their_mean_size": 28.6}, "ωB97M-V against CCSD(T)-corrected": {"on_each_member's_sign": {"agree": 2, "disagree": 0}, "on_each_pair's_order": {"agree": 1, "disagree": 0}, "mean_difference": -0.04, "mean_absolute_difference_as_percent_of_the_mean_size": 11.3, "mean_absolute_difference_in_changes_between_members_as_percent_of_their_mean_size": 0.0}}}]}